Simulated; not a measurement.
{"property": "how strain changes a point defect's energies", "host": "zinc-blende InP", "formula": "InP", "defect": "C on a site of P paired with Se on a site of P", "symbol": "C_P–Se_P", "method": "Plane-wave PAW DFT, in a supercell of 256 sites with one k-point away from Γ, Gaussian smearing of 0.01 eV and no symmetry, at 0 K and without vibrations, dispersion or spin–orbit coupling. Each charge starts from its own lowest site, structure and spin, which a search of many sites, rebonded shapes and random moves had found in r²SCAN and HSE06, without strain and with an older build. HSE06 relaxed the atoms to 0.005 eV/Å without strain, and to 0.01 at each strain of the series. DD-r²SCAN and r²SCAN each moved the atoms again, without strain. Each method has its own lattice and elastic constants, and its cutoff's middle is 390 eV in HSE06, 450 eV in DD-r²SCAN and 450 eV in r²SCAN. DD-r²SCAN is a dielectric-dependent global hybrid on r²SCAN, whose 10.3% of exact exchange is the inverse of r²SCAN's optical permittivity. Each relaxed cell was searched for lower electronic states. A strained one starts from the unstrained structure and magnetic order, so another form may come lower under strain. Dipoles come from the stress less the perfect supercell's, averaged over the defect's own symmetry.", "known_error": "Against measurements, and as a share of their mean size, HSE06 missed the volumes of 12 dopants in Si, Ge, GaAs and diamond by 20% on average, the pressure shifts of 16 levels in Si, Ge, GaAs and InP by 19%, and the traceless dipoles of 6 defects in Si and diamond by 26%, with every clear sign right. Most of those levels' shifts are largely the band's own. No other host was checked, and so no oxide or nitride.", "definitions": "Strain and stress are positive in tension. The conventional cell's a lies along x and its b in the plane of x and y, and tensors are listed as xx, yy, zz, yz, xz and xy. The elastic dipole is minus the formation energy's slope in the strain, with the atoms' chemical potentials fixed. The relaxation volume is that energy's slope in the pressure, where 1 Å³ is 6.24 meV/GPa. It's the crystal's change of volume at a fixed number of sites. An atom's listed neighbours are only its nearest, and may leave out bonds that are over about a tenth longer. Under biaxial strain the crystal is a film on the named plane with a free face, and under uniaxial stress a bar along the named direction with free sides, both by linear elasticity. Slopes are for the printed orientation under each equivalent plane or direction. The series takes at each sign the one that lowers the energy most, as if the defect could turn.", "notes": [], "host_crystal": {"space_group": "F-43m", "a_b_c_Å": {"HSE06": [5.902, 5.902, 5.902], "DD-r²SCAN": [5.892, 5.892, 5.892], "r²SCAN": [5.907, 5.907, 5.907]}, "volume_per_atom_Å3": {"HSE06": 25.7, "DD-r²SCAN": 25.57, "r²SCAN": 25.76}, "bulk_modulus_GPa": {"HSE06": 69, "DD-r²SCAN": 71, "r²SCAN": 68}, "elastic_constants_in_HSE06_GPa": {"C11": 100, "C12": 54, "C44": 47}, "band_gap_eV": {"HSE06": 1.36, "DD-r²SCAN": 1.53, "r²SCAN": 1.03}, "gap_under_pressure_meV_per_GPa": {"HSE06": 88.5, "DD-r²SCAN": 87.7, "r²SCAN": 85.5}}, "states": [{"charge": 0, "net_spin_μB": 0, "structure_in_HSE06": {"point_group_within_0.04_Å": "m", "in_words": "One C has 4 In at 2.19 to 2.23 Å, and lies on a site of P, which in the perfect crystal has 4 neighbours at a mean 2.56 Å. One Se has 4 In at 2.71 to 2.82 Å, and lies on a site of P, which in the perfect crystal has 4 neighbours at a mean 2.56 Å. The host's other largest moves are In by 0.43 Å, In by 0.34 Å and In by 0.34 Å.", "nearest_atoms_Å": ["C 1.47 0.01 -1.47", "Se -1.47 -0.01 1.47", "In 0.27 -1.38 -0.27", "In 0.17 1.28 -2.75", "In 2.75 1.28 -0.17", "In 2.76 -1.28 -2.76", "In -3.05 1.58 -0.06", "In 0.06 1.58 3.05", "In -3.05 -1.55 3.05"]}, "Bader_charges_and_volumes_in_HSE06": "C -1.39 e and 18.5 Å³; Se -0.90 e and 34.3 Å³; the perfect host's In +0.99 e and 21.4 Å³; the perfect host's P -0.99 e and 30.0 Å³", "elastic_dipole_eV": {"HSE06": [-6.3, -6.7, -6.3, 0.1, -0.5, -0.1], "DD-r²SCAN": [-6.4, -6.8, -6.4, 0.1, -0.5, -0.1], "r²SCAN": [-6.1, -6.5, -6.1, 0.1, -0.5, -0.1]}, "relaxation_volume_Å3": {"HSE06": -14.9, "DD-r²SCAN": -14.6, "r²SCAN": -14.6}, "slopes_of_the_formation_energy": {"meV_per_%_of_biaxial_strain": {"(0 0 1), (1 0 0)": {"HSE06": 63, "DD-r²SCAN": 62, "r²SCAN": 59}, "(0 1 0)": {"HSE06": 54, "DD-r²SCAN": 54, "r²SCAN": 51}}, "meV_per_%_of_strain_under_uniaxial_stress": {"[1 1 0], [0 1 -1], [1 0 1]": {"HSE06": 32, "DD-r²SCAN": 32, "r²SCAN": 30}, "[1 -1 0], [0 1 1]": {"HSE06": 30, "DD-r²SCAN": 30, "r²SCAN": 28}, "[1 0 -1]": {"HSE06": 22, "DD-r²SCAN": 21, "r²SCAN": 21}}}}], "agreement_of_the_methods": "Each of the defect's volumes and slopes has 3 methods. Of the 6 that aren't close to zero, they agree on every sign, and their range is a median 5% of the largest size.", "series_in_HSE06": {"hydrostatic_pressure": {"volume_change_%": [-1.5, 0.0, 1.5], "pressure_GPa": [1.08, 0.0, -1.0], "band_gap_eV": [1.456, 1.364, 1.272], "charge_0": {"change_in_formation_energy_meV": [-99, 0, 94], "mean_distance_from_C_to_its_4_nearest_In_Å": [2.205, 2.216, 2.227], "mean_distance_from_Se_to_its_4_nearest_In_Å": [2.725, 2.74, 2.755]}}, "biaxial_strain_on_(0 0 1)_unless_another_is_named": {"strain_%": [-2.0, -1.0, 0.0, 1.0, 2.0], "stress_GPa": [-2.05, -0.99, 0.0, 0.94, 1.82], "volume_change_per_unit_strain": 0.93, "band_gap_eV": [1.398, 1.384, 1.364, 1.24, 1.119], "charge_0": {"plane": ["(0 0 1)", "(0 0 1)", null, "(0 1 0)", "(0 1 0)"], "change_in_formation_energy_meV": [-132, -64, 0, 53, 102], "mean_distance_from_C_to_its_4_nearest_In_Å": [2.202, 2.209, 2.216, 2.222, 2.228], "mean_distance_from_Se_to_its_4_nearest_In_Å": [2.723, 2.731, 2.74, 2.751, 2.762]}}, "uniaxial_stress_along_[1 1 0]_unless_another_is_named": {"strain_%": [-1.0, 0.0, 1.0], "stress_GPa": [-0.97, 0.0, 0.94], "volume_change_per_unit_strain": 0.46, "band_gap_eV": [1.339, 1.364, 1.302], "charge_0": {"direction": ["[1 1 0]", null, "[1 0 -1]"], "change_in_formation_energy_meV": [-33, 0, 21], "mean_distance_from_C_to_its_4_nearest_In_Å": [2.212, 2.216, 2.219], "mean_distance_from_Se_to_its_4_nearest_In_Å": [2.736, 2.74, 2.747]}}}, "run_times": ["HSE06 relaxation and search for lower states of the perfect supercell, in the DFT code (256 atoms): 72 s on one H200.", "HSE06 relaxation and search for lower states, in the DFT code (256 atoms): 83 s on one H100.", "HSE06 relaxations and searches for lower states under strain of the perfect supercell, in the DFT code, 4 runs (256 atoms): 112 to 225 s each on one H200.", "HSE06 relaxations and searches for lower states under strain of the perfect supercell, in the DFT code (256 atoms): 220 s on one H100.", "HSE06 relaxations and searches for lower states under strain, in the DFT code (256 atoms): 643 s on one H100.", "DD-r²SCAN relaxation and search for lower states of the perfect supercell, in the DFT code (256 atoms): 83 s on one H200.", "DD-r²SCAN relaxation and search for lower states, in the DFT code (256 atoms): 111 s on one H100.", "r²SCAN relaxation and search for lower states of the perfect supercell, in the DFT code (256 atoms): 167 s on 32 vCPUs (AMD EPYC).", "r²SCAN relaxation and search for lower states, in the DFT code (256 atoms): 386 s on 32 vCPUs (AMD EPYC 9755)."]}